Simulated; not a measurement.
{"formula": "La2IrSn", "space_group": "P2_1/m", "property": "plasma frequency and Fermi velocity", "method": {"name": "r²SCAN", "program": "The DFT code and BoltzTraP2 26.3.1", "known_error": "In our tests on 28 metals, its plasma frequencies missed the measured ones by 13% in the median and were mostly too high, most of all in the magnets Fe and FeSn, at 1.7 and 2.6 times the measured."}, "notes": ["BoltzTraP2 interpolated the bands from 1826 irreducible k-points. The sums over the Fermi surface are at 300 K, without spin–orbit coupling. The plasma frequency is Drude's, unscreened. All electrons are taken to have one mean free path λ, which isn't calculated. Correlations that make electrons heavier are left out."], "structure": {"cell": {"a": 6.552, "b": 4.068, "c": 9.227, "beta": 109.94}, "sites": [["La", "2e", 0.1711, 0.25, 0.3888], ["La", "2e", 0.74, 0.25, 0.9597], ["Ir", "2e", 0.109, 0.25, 0.8006], ["Sn", "2e", 0.6409, 0.25, 0.2947]], "relaxed_in": "r²SCAN", "starting_structure": "a guess, made by putting other elements into a known structure and scaling its cell"}, "values": {"plasma_frequency_eV": 2.49, "rms_fermi_velocity_1e5_m_per_s": 2.93, "resistivity_times_mean_free_path_1e-16_ohm_m2": 26.7, "lowest_plasma_frequency_eV": 1.81, "highest_plasma_frequency_eV": 3.3, "resistivity_times_mean_free_path_along_best_axis_1e-16_ohm_m2": 17.4, "resistivity_times_mean_free_path_along_worst_axis_1e-16_ohm_m2": 37.7}, "ground_state": {"method": "r²SCAN", "program": "dft", "energy_above_hull_meV_per_atom": 49, "magnetic_order": "none"}, "notes_on_the_results": {"notes": ["The plasma frequency is 3.30 eV along b, 2.12 at 20° from the normal to the ab plane and 1.81 at 20° from a, with a root mean square of 2.49. On their own k-mesh, these sums have 0.80 states per eV and atom at the Fermi level.", "The resistivity times λ is 17.4 × 10⁻¹⁶ Ω m² along b, 35.1 at 7° from [101] and 37.7 at 14° from [10−1], with a harmonic mean of 26.7."]}, "run_times": {"this_property": ["r²SCAN single point with band energies, 7 runs (8 atoms, 200 k-points): from 7 s (bands at 98 k-points) to 46 s (bands at 684 k-points) on 16 vCPUs, summing to 2.3 min.", "BoltzTraP2, band interpolation and Boltzmann transport, 4 runs (8 atoms, 6 bands): from 3 s (98 irreducible k-points) to 14 s (1,826 irreducible k-points) on 4 vCPUs (Intel Xeon), summing to 25 s.", "Together these used 38 vCPU-minutes."]}}